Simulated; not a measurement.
{"reaction": "SiBr4 + Ga(CH3)3 → SiBr3CH3 + Ga(CH3)2Br", "what": "Exchange of ligands in the gas: Br on Si changes places with CH3 on the Ga of Ga(CH3)3.", "about": "One reaction of two uncharged molecules in the gas. The first is a precursor for atomic layer or chemical vapour deposition, a fragment of one or the product of its earlier exchanges, and the other a co-reactant, etchant, by-product or radical that it may meet. Such reactions run where doses overlap, and are only analogues of those on a surface. The reaction was listed by rule, so the same pair may react faster in another way, and its molecules may never have been made. Each is taken as a monomer, though some, such as BH3 and many of Al's, dimerise. Formulas show which atoms are joined, and no multiple bonds.", "method": {"program": "PySCF 2.15.1, in Gaussian basis sets with density fitting. Elements beyond Kr have scalar-relativistic core potentials, and lighter ones no relativity.", "search": "The learned potential OrbMol-v2 searched each molecule's shapes, conformers and spins. It sought the path from random guesses with the bonds half made, and by drawing the free molecules together, and followed each saddle down on both sides. Isomers of one complex are taken to interconvert freely.", "structures": "The lowest few forms of each molecule and the lowest path's saddles were relaxed in ωB97X-D3(BJ), in def2-TZVP with def2-SVP on C and H. So were that path's intermediates, and the reactants' complex and the deepest one where the potential binds them by over 34 kJ/mol, in one whole spin. That functional also gave the harmonic vibrations (by finite differences), the dipoles, the Mayer bond orders and the Hirshfeld charges, whose free atoms are spherical, spin-restricted Hartree–Fock ones.", "energies": "Single points on those structures in def2-TZVPD, with no counterpoise correction. ωB97M-V is the main method, and each molecule has the spin that is lowest in it. Open shells are unrestricted, and so is a singlet saddle, pair's complex or molecule with a partly filled d shell, where ωB97X-D3(BJ) finds that lower. Those states were tested for stability only in that functional, from which the others start. The d⁰ molecules of Cr, Ru and Os were tested too, unless a doubt says otherwise, but are taken as open shells only where all four functionals prefer that by 8 kJ/mol or more, since exact exchange favours it. Other singlet molecules are restricted and untested. r²SCAN has no exact exchange, and usually puts barriers too low. Spin–orbit coupling is left out, but for the levels of free O, OH and halogen atoms, which are from separate first-order PBE0 runs in our DFT code.", "CCSD(T)": "On restricted Hartree–Fock orbitals with a frozen core, in def2-TZVPP, plus MP2's change on going to def2-QZVPP. It isn't extrapolated to a complete basis. Transition metals' outer s and p shells, and the d shells of Ga to Br and In to I, are correlated in these valence bases with no counterpoise correction, which overbinds their saddles and complexes (by up to 26 kJ/mol, or 39%, in a few tests in MP2).", "thermal_terms": "Ideal gases at 1 bar, of rigid rotors with unscaled harmonic vibrations, each in one conformer. The entropy of modes under about 100 cm⁻¹ is damped by Grimme's formula. All the methods share these terms.", "rates": "Transition-state theory from the free reactants over each saddle, with Eckart's tunnelling. That is in series with their meeting, as hard spheres 5 Å across, and with the products' parting, by detailed balance with such a meeting (or for a single product, with its falling apart at kT/h). They're forward rates, in the limit of high pressure, with any complex in a steady state. An error of 10 kJ/mol changes one eightfold at 300 °C. The shared entropies' error can be tenfold too, and isn't in the spread."}, "known_errors": ["Against measurements on small molecules, ωB97M-V missed three of our five marks. Its reaction enthalpies are off by 7 kJ/mol on average (8%) in 27 cases with no transition metal, which passed, and by 20 (24%) in 14 with one, which missed. Its 16 rates of abstraction are off threefold on average, which passed. Its 12 other rates are off twentyfold, and their changes between like cases by 106%, which missed. The worst are its only two of transition metals: Ti(NMe2)4 with NH3 is ten million times too slow, for no known reason, and Fe(CO)4 with H2, which changes spin, 20,000 times too fast. Its 20 activation energies are off by 7 kJ/mol (42%), which missed. In that order CCSD(T), which lacks that Ti case, is off by 6%, 16%, elevenfold, eightfold and 21%. Four more cases have no calculated rate. Nearly all the rates are of silanes and germanes, and none is of Mo, W, Ru, Rh or Ir, nor of an exchange between centres, a silylation, an addition to an oxo or a transfer of O.", "In 47 random cases with a rate, most of them small, a separate search from other random starts gave one over ten times higher in 1 (2%), by 300,000 times, and over ten times lower in 2.", "DFT refines only the potential's lowest saddle for a stage, unless that fails. "], "molecules": {"SiBr4": {"spin": "singlet", "reacting_bonds": ["Si–Br 2.18 Å, order 1.26"], "charges_e": ["Si +0.25"], "dipole_D": 0.01, "symmetry_number": 12}, "Ga(CH3)3": {"spin": "singlet", "reacting_bonds": ["Ga–C 1.97 Å, order 1.03"], "charges_e": ["Ga +0.52"], "dipole_D": 0.0, "symmetry_number": 6}, "SiBr3CH3": {"spin": "singlet", "reacting_bonds": ["Si–C 1.84 Å, order 1.20"], "charges_e": ["Si +0.30"], "dipole_D": 1.94, "symmetry_number": 3}, "Ga(CH3)2Br": {"spin": "singlet", "reacting_bonds": ["Ga–Br 2.31 Å, order 1.02"], "charges_e": ["Ga +0.50"], "dipole_D": 2.99, "symmetry_number": 2}}, "reaction_enthalpy_at_298_K_kJ_mol": {"ωB97M-V": -98.6, "PW6B95-D3(BJ)": -98.3, "PBE0-D3(BJ)": -99.7, "r²SCAN-D4": -100.8, "CCSD(T)": -96.1, "range": "4.7 kJ/mol, 5% of their mean size", "signs": "agree"}, "of_which_zero_point_kJ_mol": 5.2, "reaction_entropy_at_298_K_J_mol_K": 12.1, "ωB97M-V_reaction_free_energy_at_1_bar_kJ_mol": {"100 °C": -103.6, "200 °C": -105.5, "300 °C": -107.5, "400 °C": -109.5}, "paths": [{"whole_spin": "singlet", "tries": 128, "path": "The lowest found. A lower one may exist.", "stages": [{"saddle_between": "the reactants' complex and the products' complex, by descents on the potential, whose saddle is like this one", "imaginary_mode_cm-1": "206i", "enthalpy_over_the_free_reactants_at_298_K_kJ_mol": {"ωB97M-V": 101.7, "PW6B95-D3(BJ)": 94.2, "PBE0-D3(BJ)": 93.2, "r²SCAN-D4": 98.7, "range": "8.5 kJ/mol, 9% of their mean size", "signs": "agree"}, "of_which_zero_point_kJ_mol": 8.1, "entropy_at_298_K_J_mol_K": -186.4, "parting": ["Si–Br 2.29 Å, order 0.96", "Ga–C 2.10 Å, order 0.61"], "forming": ["Si–C 2.38 Å, order 0.53", "Ga–Br 2.56 Å, order 0.36"], "charge_on_the_first_reactants_atoms_e": -0.01, "structure_Å": "Br 0.00 0.00 0.00; Si -2.04 -0.87 0.57; Br -3.37 -1.11 -1.19; Br -1.24 -3.00 0.50; Br -2.60 -0.98 2.72; Ga -1.16 2.00 1.10; C -0.90 3.43 -0.21; H 0.14 3.78 -0.21; H -1.54 4.30 0.03; H -1.15 3.09 -1.23; C -3.08 1.27 0.65; H -3.28 1.67 -0.35; H -3.89 0.57 0.89; H -3.31 2.06 1.40; C -0.59 1.91 2.97; H 0.20 2.66 3.15; H -1.44 2.12 3.64; H -0.20 0.92 3.23"}]}], "rates": {"°C": [100, 200, 300, 400], "log10_rate_constant_cm3_per_molecule_and_s": {"ωB97M-V": [-30.4, -27.1, -25.0, -23.4], "PW6B95-D3(BJ)": [-29.3, -26.3, -24.3, -22.9], "PBE0-D3(BJ)": [-29.2, -26.2, -24.2, -22.8], "r²SCAN-D4": [-29.9, -26.8, -24.7, -23.2], "range": [1.2, 0.9, 0.8, 0.6]}, "ωB97M-V_log10_chance_per_collision": [-20.7, -17.6, -15.5, -13.9], "ωB97M-V_limited_at_300_°C_by": "a saddle", "ωB97M-V_tunnelling_factor_at_the_highest_saddle": [1.0, 1.0, 1.0, 1.0]}, "run_times": ["search over shapes, conformers and spins, with the learned potential OrbMol-v2, 4 runs (5 to 13 atoms): 15 to 19 s each on 4 vCPUs (AMD EPYC, Intel Xeon).", "ωB97X-D3(BJ) relaxations and vibrations, and single points in four functionals, in PySCF, 3 runs (5 to 10 atoms): 171 to 390 s each on 8 vCPUs (AMD EPYC).", "ωB97X-D3(BJ) relaxations and vibrations, and single points in four functionals, in PySCF (13 atoms): 341 s on 4 vCPUs (Intel Xeon).", "search for a reaction's path, with the learned potential OrbMol-v2, 2 runs (18 atoms): 380 to 514 s each on 16 vCPUs (AMD EPYC).", "ωB97X-D3(BJ) saddle search and vibrations, and single points in four functionals, in PySCF (18 atoms): 4,219 s on 16 vCPUs (AMD EPYC).", "CCSD(T) in a triple-zeta basis, and MP2 in that and a quadruple-zeta one, in PySCF, 3 runs (5 to 10 atoms): 255 to 587 s each on 16 vCPUs (AMD EPYC).", "CCSD(T) in a triple-zeta basis, and MP2 in that and a quadruple-zeta one, in PySCF (13 atoms): 567 s on 8 vCPUs (Intel Xeon)."]}